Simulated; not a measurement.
{"film": "amorphous In–Al–Zn oxide (In:Al:Zn = 3:1:2)", "defect": "one H in an oxygen vacancy", "series": "Single H atoms in oxygen vacancies in amorphous In–Al–Zn oxide (In:Al:Zn = 3:1:2), from site to site", "method": "Plane-wave PAW DFT in our DFT code, at the one k-point (¼, ¼, ¼) and at the film's own fixed lattice. r²SCAN found the structures, with the middle of a smooth cutoff at 330 eV in the searches and then at 540 eV. HSE06, DD-PBE0 and HISS are single points at those structures, at 510 eV. DD-PBE0 has 1/ε∞ = 0.274 of exact exchange, by the film's calculated ε∞, and HISS is a double range-separated hybrid. An even number of electrons was relaxed without spin, and then tested for a lower magnetic state in r²SCAN, but in the hybrids only at saddles with a narrow gap. \"HSE06, relaxed\" is no single point, but has each structure converged again in HSE06. At each charge DFT relaxed starting structures about the site, and for a full shell that stayed there a learned potential proposed more. The lowest form at the site was taken, which needn't be the lowest in the cell. Where hops were searched, it then settled, step by step, into any lower minimum that it reaches with its electrons kept, either over less than 0.2 eV or, if that minimum is no hop away, by a way no higher than its lowest hop. Values are for the settled form unless they say otherwise. Only forms with the H on metal were searched, and a hydroxyl beside trapped electrons may lie lower, as one did by 1.1 eV in r²SCAN in a cell of amorphous SnO₂. Further electrons count as the defect's if a metal within 4.2 Å of the H has a good share of them, so their trap may be a new bond beside it. Some starts at −1 moved metals, an O or the H by 1 to 3 Å to make room for one, and how fast such a form arises is unknown. The learned potential followed up only the first round of those starts, and only where that gave a new or lower form. A hop moves an O or H by over 1.5 Å to another site, or changes what an H is bonded to. It keeps any trapped electrons at every minimum and saddle on its way, and in r²SCAN has a barrier back of at least 0.15 eV. Its barrier is r²SCAN's highest saddle over the start, with no zero-point energy or correction for images. Where it has several, those within 0.1 eV of that one were tested too, and some lower ones, as where its prefactor is large. Its rate adds the waiting time over any of them that lengthens the wait by a quarter or more in some method. An untested one may still be the slowest. A rate is along that one way, and counts no time in any minimum but the start. A hop's end may fall further. A single hop may be undone, so these aren't the activation energies of diffusion. Climbing-image nudged elastic bands (NEBs) ran towards the likeliest neighbouring minima. A saddle was sought at each hump, and any that converged was relaxed down both sides, until saddles, or NEBs with no hump, joined the two ends, or a few rounds had run. The lowest hops found are given, with each sort of end in turn. Rates are from harmonic transition-state theory with quantum modes and no thermal expansion, times Skodje and Truhlar's tunnelling factor for a parabolic barrier. A prefactor is one saddle's rate divided by exp(−barrier/kT), so it includes the zero-point energy, which the barrier leaves out. Every method's rate has r²SCAN's prefactor, in which any other mode within 15 cm⁻¹ of zero counts as 15. The modes are the whole cell's, at the lower cutoff. Structures and charges are r²SCAN's. A metal counts as bonded to O and to H within 2.65 and 2.45 Å for In, 2.35 and 2.2 Å for Al and 2.5 and 2.25 Å for Zn. A bond to O is broken or made if it passes that by 0.15 Å on both sides. Coordinates are in Å from the O, the vacant site, the H or the middle of two H.", "film's_making": "The film is modelled by 6 cubic and periodic cells of 154 atoms, with no surface and no hydrogen of their own. They're fully oxidised (In at +3, Al at +3, Zn at +2), so no cation dopes them, and they have no carriers. A learned potential cooled each from a melt, at 30 K/ps from 1,900 to 700 K, at no pressure. Its cations began mixed at random, and cells so small can't show whether they would separate. r²SCAN relaxed the cells to zero pressure, though a cube keeps a shear stress, mostly of 1 to 2 GPa, and aged them: it put a vacancy (neutral, and +2) or a proton at each O, or a hydride beside each metal atom, relaxed, undid that and relaxed again, and kept forms that were over 0.04 eV lower with no O–O or metal–metal bond. A wider search can still find lower ones. A sputtered or ALD film isn't made so, and its structure may differ.", "known_errors": "A random sample of defects was repeated, across some tens of amorphous oxides of In or Sn with various other cations. At the same structures, 55 r²SCAN barriers differed in VASP by 0.04 eV (root mean square; 5% of their mean). Against the RPA at the same structures, 227 barriers differed by 14% of their mean in r²SCAN, 8% in HSE06, 7% in DD-PBE0 and 18% in HISS (root mean squares). On average r²SCAN's were 7% lower, and HISS's 7% higher. The following tests are of the same methods in amorphous In–Ga–Zn oxides, and not in this film. At 34 sites r²SCAN's search was repeated with twice the effort and another seed. Of their 50 lowest barriers, 37 stayed within 0.05 eV. The rest moved by a median of 24%, and three several-fold, mostly as the defect began in another form. At the full cutoff and with opposite finite differences, 12 hops' r²SCAN prefactors moved by 0.08 of a decade (root mean square; 20%), but the harmonic approximation itself wasn't tested. Converged again in cells eight times as large, in r²SCAN at the lower cutoff, 61 barriers moved by 0.10 eV (root mean square; 12% of their mean), and most where the defect rearranges the film widely. Nine more had saddles whose filled level lay over r²SCAN's conduction edge or within 0.3 eV of it, and at least four of those ionised. Even with their electrons kept at the defect, the nine fell by 25% on average (17% in HSE06 at those structures), and two by over 75%.", "lab_check": "Nothing that this method gives for defects in this film has been checked against measurements. Against six measured amorphous oxides with Sn or Mg, HSE06's gaps were on average 31% too narrow, and HISS's and DD-PBE0's 12 and 15% off (root mean squares). What follows is of the same method in oxides of In, Ga and Zn alone. We found no measured barrier or rate that is known to be this defect's, so these values are unchecked. Models of films' anneals and transistors' drift that were built on like calculations have missed their tests against measurements.", "cell": {"atoms": "In33 Al11 Zn22 O88", "side_Å": 12.54, "film's_density_g/cm³": 5.88}, "site": "cell 2, site 101 (In3Al), an O that was chosen at random, apart from its cell's others", "charges": [{"charge": "+1", "start": {"vacant_O_site_in_the_perfect_film": {"its_metals_(and_how_many_O_each_has)": "Al at 1.92 Å (5 O), In at 2.13 Å (5 O), In at 2.14 Å (6 O), In at 2.55 Å (6 O)", "Bader_charge_e": -1.42, "electron's_potential_energy_over_the_mean_at_O_eV": 0.45}, "hydrogen_is": "H on metal", "hydrogen": [{"nearest_O_Å": 2.441, "its_metals": "In at 1.88 Å (4 O), In at 1.92 Å (5 O)", "Bader_charge_e": -0.45}]}, "search": "92 relaxations at neighbouring places, 39 NEBs and 50 saddles", "hops": [{"hop": "H moves among the metals", "saddles_on_the_way": 4, "H_moves_Å": [1.6], "film's_change": {"furthest_move": "O by 1.31 Å", "move_over_0.5_Å": "11 O, 4 Zn, 2 In and 1 Al", "bonds_broken": "4 In–O, 1 Al–O and 10 Zn–O", "bonds_made": "8 In–O and 6 Zn–O"}, "saddle": {"its_unstable_mode_moves_most": "O", "hydrogen": [{"nearest_O_Å": 2.546, "its_metals": "In at 1.89 Å (4 O), In at 1.96 Å (5 O)", "Bader_charge_e": -0.46}], "moving_O's_metals": "In at 2.11 Å (5 O), In at 2.22 Å (5 O), In at 2.28 Å (5 O)", "atoms_within_3.5_Å_of_the_moving_O_xyz": "O 0.00 0.00 0.00; In -1.25 -0.22 -1.68; In 0.57 1.93 0.94; In -0.15 -2.21 0.54; Al 2.54 -0.64 0.31; In -1.86 0.55 1.90; H -1.37 2.15 1.03; O 2.40 1.02 0.91; O -1.77 -1.47 1.63; O -0.89 -2.36 -1.37; O 1.93 -2.30 0.30; O -0.02 0.99 2.97; O 2.88 -0.40 -1.41; O 0.93 3.10 -0.88", "imaginary_wavenumber_cm⁻¹": 80}, "end": {"hydrogen_is": "H on metal", "hydrogen": [{"nearest_O_Å": 2.626, "its_metals": "In at 1.96 Å (4 O), In at 2.08 Å (5 O)", "Bader_charge_e": -0.51}]}, "end_over_the_start_eV": {"r²SCAN": 0.18, "HSE06": 0.19, "DD-PBE0": 0.18, "HISS": 0.12, "HSE06, relaxed": 0.19}, "barrier_eV": {"r²SCAN": 0.34, "HSE06": 0.43, "DD-PBE0": 0.44, "HISS": 0.47, "HSE06, relaxed": 0.43}, "barrier's_range_across_methods": {"eV": 0.13, "percent_of_their_mean": 31}, "zero-point_change_eV": -0.05, "rates": {"100 °C": {"prefactor_THz": 67.0, "log10_of_the_rate_per_second": {"r²SCAN": 9.3, "HSE06": 8.1, "DD-PBE0": 7.9, "HISS": 7.5, "HSE06, relaxed": 8.0}, "range_in_decades": 1.8, "H's_rate_over_D's": 1.0}, "250 °C": {"prefactor_THz": 56.0, "log10_of_the_rate_per_second": {"r²SCAN": 10.5, "HSE06": 9.6, "DD-PBE0": 9.5, "HISS": 9.2, "HSE06, relaxed": 9.6}, "range_in_decades": 1.3, "H's_rate_over_D's": 1.0}, "400 °C": {"prefactor_THz": 51.0, "log10_of_the_rate_per_second": {"r²SCAN": 11.2, "HSE06": 10.5, "DD-PBE0": 10.4, "HISS": 10.2, "HSE06, relaxed": 10.5}, "range_in_decades": 1.0, "H's_rate_over_D's": 1.0}}}, {"hop": "the O about the H rearrange", "saddles_on_the_way": 2, "H_moves_Å": [0.99], "film's_change": {"furthest_move": "O by 2.84 Å", "move_over_0.5_Å": "7 O, 4 Zn and 1 In", "bonds_broken": "4 In–O and 6 Zn–O", "bonds_made": "8 In–O, 1 Al–O and 3 Zn–O"}, "saddle": {"its_unstable_mode_moves_most": "O", "hydrogen": [{"nearest_O_Å": 2.563, "its_metals": "In at 1.90 Å (4 O), In at 2.12 Å (5 O)", "Bader_charge_e": -0.47}], "moving_O's_metals": "In at 2.07 Å (4 O), In at 2.10 Å (5 O), In at 2.22 Å (6 O)", "atoms_within_3.5_Å_of_the_moving_O_xyz": "O 0.00 0.00 0.00; In 1.28 -0.02 -1.63; In -1.22 -1.68 -0.29; In 0.05 2.11 0.70; O -1.51 -1.22 1.71; O 1.78 1.86 -0.49; H -0.12 -1.03 -2.42; Zn 0.21 -0.61 2.56; O -0.42 1.28 2.51; Zn -2.26 0.65 1.94; O -2.45 1.78 0.39; O -2.71 -0.69 -1.37; Al -2.73 1.07 -1.22; O 2.94 -1.12 -1.16", "imaginary_wavenumber_cm⁻¹": 69}, "end": {"hydrogen_is": "H on metal", "hydrogen": [{"nearest_O_Å": 2.484, "its_metals": "In at 1.81 Å (4 O), In at 2.01 Å (5 O)", "Bader_charge_e": -0.42}]}, "end_over_the_start_eV": {"r²SCAN": 0.67, "HSE06": 0.67, "DD-PBE0": 0.67, "HISS": 0.6, "HSE06, relaxed": 0.67}, "barrier_eV": {"r²SCAN": 1.05, "HSE06": 1.01, "DD-PBE0": 1.0, "HISS": 0.92, "HSE06, relaxed": 1.02}, "barrier's_range_across_methods": {"eV": 0.13, "percent_of_their_mean": 13}, "zero-point_change_eV": 0.01, "rates": {"100 °C": {"prefactor_THz": 4.6, "log10_of_the_rate_per_second": {"r²SCAN": -1.6, "HSE06": -1.0, "DD-PBE0": -0.9, "HISS": 0.2, "HSE06, relaxed": -1.1}, "range_in_decades": 1.8, "H's_rate_over_D's": 1.2}, "250 °C": {"prefactor_THz": 5.0, "log10_of_the_rate_per_second": {"r²SCAN": 2.5, "HSE06": 3.0, "DD-PBE0": 3.1, "HISS": 3.8, "HSE06, relaxed": 2.9}, "range_in_decades": 1.3, "H's_rate_over_D's": 1.1}, "400 °C": {"prefactor_THz": 5.1, "log10_of_the_rate_per_second": {"r²SCAN": 4.8, "HSE06": 5.1, "DD-PBE0": 5.2, "HISS": 5.8, "HSE06, relaxed": 5.1}, "range_in_decades": 1.0, "H's_rate_over_D's": 1.1}}}, {"hop": "from H on metal to a hydroxyl", "saddles_on_the_way": 3, "H_moves_Å": [2.44], "film's_change": {"furthest_move": "Zn by 1.19 Å", "move_over_0.5_Å": "4 Zn, 1 In and 7 O", "bonds_broken": "2 In–O, 1 Al–O and 7 Zn–O", "bonds_made": "3 In–O and 5 Zn–O"}, "saddle": {"its_unstable_mode_moves_most": "H", "hydrogen": [{"nearest_O_Å": 1.482, "its_metals": "In at 1.93 Å (4 O), In at 2.11 Å (4 O)", "Bader_charge_e": -0.1}], "atoms_within_3.5_Å_of_the_moving_H_xyz": "H 0.00 0.00 0.00; O 0.83 -0.90 -0.84; In 0.81 1.59 0.75; In -1.42 -0.09 1.55; In -0.73 -0.94 -2.34; O -1.19 -2.11 1.11; O 2.61 0.61 0.55; O 0.30 0.54 2.76; Al 2.73 -1.05 -0.18; In 0.33 -2.96 -0.10; O 0.95 2.72 -1.09; O -3.08 0.77 0.35; O -1.34 1.11 -2.87", "imaginary_wavenumber_cm⁻¹": 1138}, "end": {"hydrogen_is": "a hydroxyl", "hydrogen": [{"nearest_O_Å": 0.967, "next_O_Å": 2.65, "between_those_O_Å": 3.05, "nearest_O's_metals": "In at 2.28 Å (6 O), In at 2.32 Å (5 O), In at 2.36 Å (6 O)", "Bader_charge_e": 0.54}], "trapped_electrons": {"of_the_highest_filled_level": "In with 4 O has 17% (and gains 0.61 e), In with 4 O has 15% (and gains 0.50 e)", "closest_of_those_metals": "In–In at 2.70 Å, against 2.97 in the perfect film"}}, "end_over_the_start_eV": {"r²SCAN": -0.1, "HSE06": -0.2, "DD-PBE0": -0.18, "HISS": -0.16, "HSE06, relaxed": -0.19}, "barrier_eV": {"r²SCAN": 1.05, "HSE06": 1.07, "DD-PBE0": 1.1, "HISS": 1.23, "HSE06, relaxed": 1.06}, "barrier's_range_across_methods": {"eV": 0.18, "percent_of_their_mean": 16}, "zero-point_change_eV": -0.08, "rates": {"100 °C": {"prefactor_THz": 2500.0, "log10_of_the_rate_per_second": {"r²SCAN": 1.2, "HSE06": 1.0, "DD-PBE0": 0.5, "HISS": -1.3, "HSE06, relaxed": 1.0}, "range_in_decades": 2.4, "H's_rate_over_D's": 3.0}, "250 °C": {"prefactor_THz": 1000.0, "log10_of_the_rate_per_second": {"r²SCAN": 4.8, "HSE06": 4.8, "DD-PBE0": 4.4, "HISS": 3.1, "HSE06, relaxed": 4.8}, "range_in_decades": 1.7, "H's_rate_over_D's": 2.0}, "400 °C": {"prefactor_THz": 720.0, "log10_of_the_rate_per_second": {"r²SCAN": 7.0, "HSE06": 6.9, "DD-PBE0": 6.6, "HISS": 5.6, "HSE06, relaxed": 6.9}, "range_in_decades": 1.3, "H's_rate_over_D's": 1.7}}}]}], "note_on_the_runs": "A run of rough relaxations has up to four, with the time of all and the steps of the longest.", "run_times": ["rough r²SCAN relaxations of a search, in our DFT code, 27 runs (154 atoms): 445 to 2,334 s each on 4 vCPUs (AMD EPYC, AMD EPYC 9755, Intel Xeon).", "rough r²SCAN bands, with their saddles and descents, in our DFT code, 39 runs (154 atoms): 213 to 4,479 s each on 4 vCPUs (AMD EPYC, AMD EPYC 9755, Intel Xeon).", "r²SCAN saddle search and single point, in our DFT code, 3 runs (154 atoms): 227 to 249 s each on 8 vCPUs (AMD EPYC, Intel Xeon).", "single points in HSE06, DD-PBE0, HISS, with the search for lower states, in our DFT code, 6 runs (154 atoms): 39 to 102 s each on one H100.", "HSE06 saddle search and single point, in our DFT code, 3 runs (154 atoms): 31 to 37 s each on one H100.", "r²SCAN relaxation and single point, in our DFT code, 3 runs (154 atoms): 199 to 580 s each on 8 vCPUs (Intel Xeon).", "HSE06 relaxation and single point, in our DFT code, 3 runs (154 atoms): 23 to 29 s each on one H100.", "the whole cell's rough r²SCAN force constants, by finite differences, in our DFT code, 6 runs (154 atoms): 145 to 179 s each on one H100.", "single points in r²SCAN, HSE06, DD-PBE0, HISS, with the search for lower states, in our DFT code, 3 runs (154 atoms): 37 to 57 s each on one H100."]}